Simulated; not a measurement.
{"series": "Wet etching by peracetic acid with HF, as an oxidant, with 3 further water molecules: Si–H, with SiH₃ or GeH₃ on the centre", "what_changes": "the number of GeH₃ groups on the centre", "about": "These values are gathered from the members' own records, and the series may have further members that aren't given here. A pair of members is compared in the methods that have both. The methods disagree on it if two put it in opposite orders, each by more than any stated margin, and it's otherwise too close to tell if one is within that margin. Signs are counted likewise. A percentage is null where the mean size is within the margin. Agreement between methods doesn't show that they're right.", "quantities": [{"quantity": "the free-energy barrier at 25 °C, in kJ/mol, as the largest rise from the separate reactants, their complex or an intermediate", "methods_and_checks": ["Each cluster is a free molecule, whose name gives the bond that breaks after a dash, or as atoms 1 and 2 of its SMILES, and one step's rate isn't a film's etch rate. The functionals' values are def2-TZVPD single points by PySCF 2.15.1, in SMD water unless another continuum is named, on B3LYP-D4's structures, which a learned potential proposed, and with B3LYP-D4's vibrations. Any CCSD(T) is Psi4 1.11's DLPNO, with MP2's correction to the basis limit and ωB97M-V's solvation. The separate reactants are the cluster alone, and the etchant with its waters, each at 1 mol/L but for water, which is pure. Every method's barrier is along the path whose top is the lowest found by ωB97M-V, though it may start from a minimum beside that path, and every method's highest free energy is on that same path, which needn't be the lowest by the other methods. These calculations missed their check against measurements. ωB97M-V's barriers are 13 kJ/mol (17%) off on average for molecules in water, and order 49 of 53 clearly different pairs rightly, but its differences are about as far off as the measured ones are large. Against films' etch rates it's 27 kJ/mol (30%) off for Si, Ge and their compounds, and 44 (54%) too low for metals' oxides. It orders only 24 of 35 clear pairs of films rightly, and wrongly makes nitride faster than silica in dilute HF, and Ge slower than Si in H₂O₂.", "In our oxidations by peroxides, ωB97M-V is on average 14 kJ/mol (about 12% of the barrier) above CCSD(T) at 100 highest saddles whose O–O is over 1.7 Å, by up to 49, but on average level with it at 292 shorter ones. So a barrier with a long O–O is probably too high, and its choice between two mechanisms with unlike O–O lengths is unreliable.", "The products' complex is the lowest oxidised form that was found, which may lie further steps beyond the last saddle.", "The etchant's parts start together, and the cost of bringing them together from a dilute bath is left out."], "members": [{"member": "Si(SiH₃)₃–H", "note": "Oxidation in one step. Its zero leaves out the coming together of C₂H₄O₃ and HF from a dilute bath, whose free energy is +7 kJ/mol by ωB97M-V at 1 mol/L, from three waters round each. Its record lists a doubt.", "ωB97M-V": 140.5, "PBE0-D3(BJ)": 107.1, "r²SCAN-D4": 74.8, "LC-ωPBE-D3(BJ)": 157.0, "ωB97M-V in C-PCM": 147.6}, {"member": "Si(GeH₃)₃–H", "note": "Oxidation in one step. Its zero leaves out the coming together of C₂H₄O₃ and HF from a dilute bath, whose free energy is +7 kJ/mol by ωB97M-V at 1 mol/L, from three waters round each. Its record lists a doubt.", "ωB97M-V": 139.5, "PBE0-D3(BJ)": 116.8, "LC-ωPBE-D3(BJ)": 155.4, "ωB97M-V in C-PCM": 147.0}]}, {"quantity": "the path's highest free energy above the separate reactants at 25 °C, in kJ/mol", "methods_and_checks": ["Each cluster is a free molecule, whose name gives the bond that breaks after a dash, or as atoms 1 and 2 of its SMILES, and one step's rate isn't a film's etch rate. The functionals' values are def2-TZVPD single points by PySCF 2.15.1, in SMD water unless another continuum is named, on B3LYP-D4's structures, which a learned potential proposed, and with B3LYP-D4's vibrations. Any CCSD(T) is Psi4 1.11's DLPNO, with MP2's correction to the basis limit and ωB97M-V's solvation. The separate reactants are the cluster alone, and the etchant with its waters, each at 1 mol/L but for water, which is pure. Every method's barrier is along the path whose top is the lowest found by ωB97M-V, though it may start from a minimum beside that path, and every method's highest free energy is on that same path, which needn't be the lowest by the other methods. These calculations missed their check against measurements. ωB97M-V's barriers are 13 kJ/mol (17%) off on average for molecules in water, and order 49 of 53 clearly different pairs rightly, but its differences are about as far off as the measured ones are large. Against films' etch rates it's 27 kJ/mol (30%) off for Si, Ge and their compounds, and 44 (54%) too low for metals' oxides. It orders only 24 of 35 clear pairs of films rightly, and wrongly makes nitride faster than silica in dilute HF, and Ge slower than Si in H₂O₂.", "In our oxidations by peroxides, ωB97M-V is on average 14 kJ/mol (about 12% of the barrier) above CCSD(T) at 100 highest saddles whose O–O is over 1.7 Å, by up to 49, but on average level with it at 292 shorter ones. So a barrier with a long O–O is probably too high, and its choice between two mechanisms with unlike O–O lengths is unreliable.", "The products' complex is the lowest oxidised form that was found, which may lie further steps beyond the last saddle.", "The etchant's parts start together, and the cost of bringing them together from a dilute bath is left out."], "members": [{"member": "Si(SiH₃)₃–H", "ωB97M-V": 140.5, "PBE0-D3(BJ)": 107.1, "r²SCAN-D4": 74.8, "LC-ωPBE-D3(BJ)": 157.0, "ωB97M-V in C-PCM": 147.6}, {"member": "Si(GeH₃)₃–H", "ωB97M-V": 139.5, "PBE0-D3(BJ)": 116.8, "LC-ωPBE-D3(BJ)": 155.4, "ωB97M-V in C-PCM": 147.0}]}]}